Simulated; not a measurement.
{"formula": "CeMnH5", "space_group": "Cmcm", "property": "magnetic ground state among collinear orders", "method": {"name": "r²SCAN", "program": "dft", "known_error": "On compounds of Ce, Yb and the actinides in our tests, it told rightly whether a magnet has a net moment or is an antiferromagnet in 29 of 41, and gave moments to 30 of 43 that have no magnetic order. Its competing phases and elements may have used any of our builds. Put on one zero, their energies agreed within 0.13 meV per atom in nine of ten, but about one magnetic run in fifty ended in another state."}, "notes": ["The moments are spins alone, and a site's is that within a sphere whose radius is about 0.4 of its atom's shortest bond.", "The polarisation is averaged over about 0.1 eV.", "r²SCAN leaves the 4f electron of trivalent Ce at the Fermi level, which can make an insulator a metal. A partly filled 4f shell has several states in r²SCAN, and a calculation can end in one that is up to 0.1 eV per atom above the lowest.", "r²SCAN can give a metal moments that are too large, or that the real one lacks, and can choose the wrong order.", "The moment on Ce is the spin alone, without the orbital moment, which opposes the spin and is usually larger."], "caution": "Some of these results are doubtful; see the notes after them.", "structure": {"cell": {"a": 4.809, "b": 7.968, "c": 6.21}, "sites": [["Ce", "4c", 0, 0.3486, 0.25], ["Mn", "4a", 0, 0, 0], ["H", "4c", 0, 0.9023, 0.25], ["H", "16h", 0.2477, 0.3775, 0.5726]], "relaxed_in": "r²SCAN", "starting_structure": "a guess, made by putting other elements into another crystal's structure, and relaxing or resizing it with learned potentials"}, "values": {"magnetic_order": "ferrimagnetic", "kind_of_order_is_decided_in_this_method": true, "net_moment_μB_per_formula_unit": 0.0, "site_moments_μB": {"Ce": 0.76, "Mn": -0.73}, "spin_polarisation_at_fermi_level_percent": 100, "whole_band_gap_of_the_insulating_spin_eV": 1.59, "list_of_orders": [{"order": "the ground state's order (spins opposed in none of the Mn–Mn pairs at 3.11 Å, none at 4.65 Å, none of the Ce–Ce pairs at 3.93 Å and all of the Ce–Mn pairs at 3.11 Å)", "energy_meV_per_magnetic_atom": -3.7}, {"order": "spins opposed in none of the Mn–Mn pairs at 3.11 Å, all at 4.65 Å, none of the Ce–Ce pairs at 3.93 Å and all of the Ce–Mn pairs at 3.11 Å", "energy_meV_per_magnetic_atom": 9.2}, {"order": "spins opposed in all of the Mn–Mn pairs at 3.11 Å, all at 4.65 Å, all of the Ce–Ce pairs at 3.93 Å and half of the Ce–Mn pairs at 3.11 Å", "energy_meV_per_magnetic_atom": 27}]}, "ground_state": {"method": "r²SCAN", "program": "dft", "energy_above_hull_meV_per_atom": 10}, "notes_on_the_results": {"notes": ["By their coarse meshes of k-points, the list's energies can be several meV off.", "The crystal's relaxation began in space group C2/m with 14 atoms in the primitive cell, and ended within 0.03 Å of the higher symmetry of space group Cmcm.", "Spins are opposed in all of the Ce–Mn pairs at 3.11 Å and in all at 3.18 Å.", "This is the lowest state found from 17 collinear starts. The list's distances and energies, per Ce or Mn atom, are from rougher runs with fewer k-points, on the structure relaxed from parallel spins. With the two compared states relaxed and with the full k-points, none of them lies lower. Some spins of a parallel start turned over by themselves, so there is no relaxed parallel state to compare with. The list leaves out further states, from +28 up.", "It is a half-metal, with its gap in the spin of the negative moments.", "The ground state's bands, in r²SCAN, touch or overlap only slightly, and that functional can close a real gap."]}}